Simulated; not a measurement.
{"formula": "YRh2GaGe", "space_group": "I4mm", "property": "Bader charges", "method": {"name": "r²SCAN, with Bader's analysis of the density", "program": "our DFT code", "known_error": "In our tests on over 100 crystals, our DFT code's and VASP's mean charges of an element differed by 0.01 e in the median, and by about 0.3 e at most, in perchlorates, where our DFT code's match a calculation with all the electrons."}, "notes": ["A Bader charge is not an oxidation state: in a salt it's usually smaller, and in an alloy it also counts how the atoms share the space.", "Our own script averages the atoms' charges, and gives any maximum of the density on a bond between two like atoms of a non-metal or metalloid to those atoms.", "Electrons between the atoms, as in an electride, count as an atom's unless the density has a maximum there."], "structure": {"cell": {"a": 4.156, "c": 10.14}, "sites": [["Y", "2a", 0, 0, 0], ["Rh", "4b", 0, 0.5, 0.2472], ["Ga", "2a", 0, 0, 0.3757], ["Ge", "2a", 0, 0, 0.6246]], "relaxed_in": "r²SCAN", "starting_structure": "a guess, made by putting other elements into another crystal's structure, and relaxing or resizing it with learned potentials"}, "values": {"mean_charges_e": {"Y": 1.8, "Rh": -0.81, "Ga": 0.04, "Ge": -0.22}, "mean_basin_volumes_Å3": {"Y": 15.7, "Rh": 19.6, "Ga": 15.4, "Ge": 17.3}}, "ground_state": {"method": "r²SCAN", "program": "our DFT code", "energy_above_hull_meV_per_atom": 0, "magnetic_order": "none"}, "run_times": {"this_property": ["Our DFT code, r²SCAN single point with Bader charges (5 atoms, 972 k-points): 20 s on 4 vCPUs (AMD EPYC)."]}}